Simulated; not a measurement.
{"property": "nucleation of a metal on a surface: a small cluster, flat against heaped", "metal": "In", "atoms": 3, "substrate": "W(110), with half a layer of O in threefold hollows (2×1)", "series": ["In clusters on W(110), with half a layer of O in threefold hollows (2×1), by the number of atoms", "Clusters of 3 atoms on W(110), with half a layer of O in threefold hollows (2×1), by the metal", "Clusters of 3 In atoms, by the substrate"], "slab": "The slab was cut from the bulk crystal, with 4 atomic layers. The lowest 2 are held at the bulk's places. Its cell has 72 atoms.", "method": "Plane-wave PAW DFT, with a dipole correction, a 3×3 k-mesh and 0.15 eV of Gaussian smearing, from which the energies are extrapolated to none. r²SCAN+rVV10 (cutoff 570 eV) chose the structures. RPBE (510 eV) and PBEsol (510 eV) relaxed those again wherever they give a value, with no wider search. All are on r²SCAN+rVV10's lattice. In the DFT code each final energy had a search for lower electronic states with collinear spins, which doesn't try every magnetic order. There is no spin–orbit, zero-point or thermal term, and no vibrations were calculated. The free atom is in each method's lowest state, which needn't be the real atom's.", "search": "The learned potentials PET-MAD-S v1.6.0 and PET-OMat-S v1.0.0 (with D3) and a third one relaxed 370 random, grown and altered starts, and any that split or came within 4.3 Å of its periodic image was dropped. r²SCAN+rVV10 at 450 eV on a 2×2 k-mesh shifted off Γ began to relax 11 of their low structures, and went on with 6, of which 3 had the full settings. A potential also chose some of the relaxations' steps, but every structure here ends on DFT's own forces (at most 0.06 eV/Å, or 0.08 in the other relaxed methods).", "definitions": "A cluster is heaped if an atom sits on top of others, or stands over 1.2 Å above one and clearly further from the slab, so an upright one counts. Any other is called flat, and can be tilted, puckered or even three-dimensional. Either may be a saddle. One under which a bond of the slab has parted counts apart, as reacted. Reactions, alloying and defects weren't searched for. But for their difference, the energies are of the lower of flat and heaped, and a positive binding is a gain.", "known_errors": "This method missed our own marks against measurements. In r²SCAN+rVV10, dimers' binding on metals had a median error of 47% (0.09 eV; always guessing the measured median gives 34%), too strong in 6 of 14, with the right sign in 10 of 11 changes over 0.1 eV. Lone atoms' binding, nearly all on metals, had a median error of 26% (0.53 eV; always guessing the measured median gives 15%), too strong in 21 of 26, with the right sign in 48 of 62 changes over 0.1 eV. Whether the flat cluster of six is the lower gave the observed wetting in 50 of 59 pairs, and wrongly said 'wets' in 9 and 'does not wet' in 0, while guessing that metals alone are wetted gets 50. No nitride, silica or passivated face was among these. A search of twice the effort from another seed, on 25 random pairs of this sort, ended over 0.1 eV lower for 8 of 129 structures and as much higher for 1 (by at most 1.2 eV, or 11% of that one's binding against free atoms). It found 6 forms that the first hadn't, and missed 3. With a denser mesh (and a metal one layer thicker) or a wider sheet, the binding per atom of 12 clusters of four against free atoms moved by at most 0.09 eV (2%). Heaped less flat moved by at most 0.11 eV (10% of its mean size), but for one case whose new search missed the lowest heap, by 2.0 eV.", "energies_eV": {"heaped less flat, for the whole cluster (positive if flat is lower)": {"r²SCAN+rVV10": 0.87, "RPBE": 0.52, "PBEsol": 0.77}, "binding per atom, against lone adatoms": {"r²SCAN+rVV10": 0.1, "RPBE": -0.01, "PBEsol": 0.08}, "binding of the last atom, against a lone adatom": {"r²SCAN+rVV10": 0.14, "RPBE": -0.03, "PBEsol": 0.11}, "binding per atom, against free atoms": {"r²SCAN+rVV10": 2.84, "RPBE": 2.07, "PBEsol": 2.82}}, "agreement_on_the_sign": {"heaped less flat, for the whole cluster (positive if flat is lower)": "all 3 methods agree", "binding per atom, against lone adatoms": "too close to tell, as a value is within 0.04 eV of zero"}, "structures_in_r²SCAN+rVV10": {"surface_cell_ang": [[10.95, 0.0], [-3.65, 10.32]], "flat": {"shape": "a line", "raised_atoms": 0, "distances_between_neighbours_ang": [3.06, 3.08], "each_atom's_nearest_in_the_slab_ang": ["O 2.73, W 3.02", "O 2.61", "O 2.64, W 3.02"], "heights_over_the_clean_slab's_highest_atom_but_H_ang": [1.45, 1.43, 1.49], "largest_move_of_a_slab_atom_but_H_ang": 0.09, "bader_charge_e": 1.01, "atoms'_Hirshfeld_moments_muB": [0.0, 0.0, 0.0], "moment_of_the_cell_muB": 0.0, "work_function_eV": 4.48, "binding_within_the_cluster_lifted_off_and_frozen_eV": 2.78, "binding_of_that_frozen_cluster_to_the_slab_eV": 5.76, "distance_to_its_periodic_image_ang": 4.8, "atoms_from_its_middle_ang": ["In 1.04 -2.88 0.00", "In -0.01 -0.01 -0.03", "In -1.03 2.89 0.03"], "nearest_slab_atoms_ang": ["O -2.18 -0.53 -1.40", "O -3.09 2.06 -1.40", "O -1.28 -3.12 -1.41", "W 0.09 -4.03 -2.62", "W -0.01 3.87 -2.64", "W 0.90 1.29 -2.62", "W -0.82 -1.45 -2.62", "W 1.81 -1.29 -2.62", "W -2.63 3.74 -2.61", "W -1.73 1.14 -2.62", "W 2.72 -3.88 -2.60", "O 1.46 4.68 -1.42"]}, "heaped": {"shape": "planar", "raised_atoms": 1, "distances_between_neighbours_ang": [3.05, 3.05, 3.35], "each_atom's_nearest_in_the_slab_ang": ["O 4.28", "O 2.76, W 2.95, W 3.00, W 3.07", "O 2.58, W 2.89"], "heights_over_the_clean_slab's_highest_atom_but_H_ang": [3.75, 1.3, 1.33], "largest_move_of_a_slab_atom_but_H_ang": 0.1, "bader_charge_e": 0.81, "atoms'_Hirshfeld_moments_muB": [0.0, 0.0, 0.0], "moment_of_the_cell_muB": 0.0, "work_function_eV": 4.09, "binding_within_the_cluster_lifted_off_and_frozen_eV": 3.1, "binding_of_that_frozen_cluster_to_the_slab_eV": 4.56, "distance_to_its_periodic_image_ang": 7.6, "atoms_from_its_middle_ang": ["In 0.47 0.17 1.63", "In 0.38 -1.64 -0.83", "In -0.85 1.47 -0.80"], "nearest_slab_atoms_ang": ["O -2.96 0.68 -2.06", "O -2.06 -1.90 -2.09", "W 0.12 2.50 -3.32", "W -0.70 -2.82 -3.30", "W 1.02 -0.06 -3.30", "W 1.93 -2.67 -3.27", "W -2.50 2.38 -3.27", "W -1.61 -0.24 -3.30", "O 3.43 -1.86 -2.09", "O 1.60 3.32 -2.10"]}}, "lone_adatom": {"binding_against_the_free_atom_eV": {"r²SCAN+rVV10": 2.75, "RPBE": 2.07, "PBEsol": 2.74}, "in_r²SCAN+rVV10": {"each_atom's_nearest_in_the_slab_ang": ["O 2.63, W 3.01"], "heights_over_the_clean_slab's_highest_atom_but_H_ang": [1.44], "largest_move_of_a_slab_atom_but_H_ang": 0.08, "bader_charge_e": 0.45, "atoms'_Hirshfeld_moments_muB": [0.0], "moment_of_the_cell_muB": 0.0, "work_function_eV": 4.77}}, "free_atom's_unpaired_electrons": {"r²SCAN+rVV10": 1.0, "RPBE": 1.0, "PBEsol": 1.0}, "clean_slab_in_r²SCAN+rVV10": {"work_function_eV": 5.13}, "other_runs": "Those of the lone adatom, the clean slab and the other references are in this pair's record of two atoms, and each smaller cluster's in its own.", "run_times": ["relaxations with a learned potential, and not DFT, 3 runs (75 atoms): 1 to 19 s each on one shared H100.", "search for a cluster's structures on the learned potential PET-MAD-S v1.6.0 (75 atoms): 380 s on 8 vCPUs (AMD EPYC).", "search for a cluster's structures on the learned potential PET-OMat-S v1.0.0 (75 atoms): 248 s on 8 vCPUs (AMD EPYC).", "r²SCAN+rVV10 points of a first look at a cluster, in the DFT code, 7 runs (75 atoms): 10 to 11 s each on one H100.", "r²SCAN+rVV10 points of a first look at a cluster (first steps chosen on PET-MAD-S v1.6.0, corrected to them), in the DFT code, 3 runs (75 atoms): 19 to 31 s each on one H100.", "r²SCAN+rVV10 points of a first look at a cluster (first steps chosen on PET-OMat-S v1.0.0, corrected to them), in the DFT code (75 atoms): 17 s on one H100.", "r²SCAN+rVV10 points that relax a cluster (first steps chosen on PET-MAD-S v1.6.0, corrected to them), in the DFT code, 2 runs (75 atoms): 21 to 53 s each on one H100.", "r²SCAN+rVV10 points that relax a cluster (first steps chosen on PET-OMat-S v1.0.0, corrected to them), in the DFT code (75 atoms): 27 s on one H100.", "r²SCAN+rVV10 points that relax a cluster, with the search for lower states (first steps chosen on PET-MAD-S v1.6.0, corrected to them), in the DFT code (75 atoms): 48 s on one H100.", "r²SCAN+rVV10 points that relax a cluster, with the search for lower states, in the DFT code, 2 runs (75 atoms): 43 to 49 s each on one H100.", "RPBE points that relax a cluster, with the search for lower states, in the DFT code, 2 runs (75 atoms): 31 s each on one H100.", "PBEsol points that relax a cluster, with the search for lower states, in the DFT code, 2 runs (75 atoms): 25 to 30 s each on one H100.", "r²SCAN+rVV10 single points of a cluster lifted off its slab, with the search for lower states, in the DFT code, 2 runs (3 atoms): 11 to 14 s each on one H100."]}